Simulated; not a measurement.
{"formula": "RaMn2As2", "space_group": "I4/mmm", "property": "Bader charges", "method": {"name": "r²SCAN+rVV10, with Bader's analysis of the density", "program": "our DFT code", "known_error": "In our tests on over 100 crystals, our DFT code's and VASP's mean charges of an element differed by 0.01 e in the median, and by about 0.3 e at most, in perchlorates, where our DFT code's match a calculation with all the electrons."}, "notes": ["A Bader charge is not an oxidation state: in a salt it's usually smaller, and in an alloy it also counts how the atoms share the space.", "Our own script averages the atoms' charges, and gives any maximum of the density on a bond between two like atoms of a non-metal or metalloid to those atoms.", "The values leave out spin–orbit coupling.", "The remaining notes are on the crystal's structure and ground state.", "Nearly all the compounds of Ra from which the hull is built are copies of like elements' compounds, so a missing competing phase is likelier than usual.", "Without a U, the gap in r²SCAN+rVV10 of a compound with moments on an open d shell can be several times too narrow.", "r²SCAN+rVV10 can choose the wrong magnetic order, or give one to a crystal that really has none."], "values": {"mean_charges_e": {"Ra": 1.4, "Mn": 0.77, "As": -1.47}, "mean_basin_volumes_Å3": {"Ra": 30.6, "Mn": 14.2, "As": 30.2}}, "structure": {"cell": {"a": 4.182, "c": 13.655}, "sites": [["Ra", "2a", 0, 0, 0], ["Mn", "4d", 0, 0.5, 0.25], ["As", "4e", 0, 0, 0.3568]], "relaxed_in": "r²SCAN+rVV10", "starting_structure": "a guess, made by putting other elements into another crystal's structure, with its cell estimated from like compounds, by learned potentials and a fit to DFT's volumes"}, "ground_state": {"method": "r²SCAN+rVV10", "program": "our DFT code", "energy_above_hull_meV_per_atom": 0, "magnetic_order": "antiferromagnetic"}, "run_times": {"this_property": ["Our DFT code, r²SCAN+rVV10 single point with Bader charges (5 atoms, 400 k-points, spin-polarised): 76 s on 4 vCPUs (Intel Xeon)."]}}